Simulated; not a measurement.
{"film": "amorphous Ga–Zn oxide (Ga:Zn = 1:2)", "defect": "one Cl in place of an O", "series": "Cl atoms in place of O in amorphous Ga–Zn oxide (Ga:Zn = 1:2), from site to site", "method": "Plane-wave PAW DFT in our DFT code, at the one k-point (¼, ¼, ¼) and at the film's own fixed lattice. r²SCAN found the structures, with the middle of a smooth cutoff at 330 eV in the searches and then at 540 eV. HSE06, DD-PBE0 and HISS are single points at those structures, at 510 eV. DD-PBE0 has 1/ε∞ = 0.302 of exact exchange, by the film's calculated ε∞, and HISS is a double range-separated hybrid. An even number of electrons was relaxed without spin, and then tested for a lower magnetic state in r²SCAN, but not in the hybrids. \"HSE06, relaxed\" is no single point, but has each structure converged again in HSE06. At each charge DFT relaxed starting structures about the site. Where a first round of those gave a form of the wanted sort, with an even number of electrons, a learned potential proposed more. The lowest form of that sort was taken, which needn't be the lowest in the cell. Where hops were searched, it then settled, step by step, into any lower minimum that it reaches with its charge kept, either over less than 0.2 eV or, if that minimum is no hop away, by a way no higher than its lowest hop. The film wasn't annealed about it. At +1 it's the ion Cl⁻ at the chosen O's site, or within 2.5 Å of it. At −1, r²SCAN searched for a form that traps two further electrons on metals, of which one lies within 4.2 Å of that site or of the ion. Where there is none, or the level (+1/−1) lies over the conduction edge, it's a shallow donor as far as this search shows, and any such trap is at most metastable. Its starts had the ion at or beside its site, so that form and level are for an ion that has had no time to diffuse away. Parting into a neutral vacancy and a distant ion is often lower, and is estimated apart, where both were calculated. That adds the vacancy's formation energy to that of the added ion that is its cell's lowest in r²SCAN, with no interaction or barrier. Charge 0 wasn't searched, since all three traps of one electron that we tested gave it to the band in a larger cell. A hop moves the defect by over 1.5 Å, or changes which anions are bonded to each other. It keeps its charge all the way, and in r²SCAN has a barrier back of at least 0.15 eV. Ways on which the charge leaves for a band weren't aimed at, and don't count. A move of under 2.5 Å counts only if the ion both loses a metal and gains one. Changing places with an O was hardly searched. A hop may only cross the void that it's in, and leaving that can take several times as much, so the lowest doesn't show how mobile it is. Its hops were aimed at places between the film's atoms. Most leave its own site vacant, though an O may move in. Those by way of a second vacancy, which may be far lower, weren't searched. A hop's barrier is r²SCAN's highest saddle over the start, with no zero-point energy or correction for images. Where it has several, those within 0.1 eV of that one were tested too, and some lower ones, as where its prefactor is large. Its rate adds the waiting time over any of them that lengthens the wait by a quarter or more in some method. An untested one may still be the slowest. A rate is along that one way, and counts no time in any minimum but the start. A hop's end may fall further. A single hop may be undone, so these aren't the activation energies of diffusion. Climbing-image nudged elastic bands (NEBs) ran towards the likeliest neighbouring minima. A saddle was sought at each hump, and any that converged was relaxed down both sides, until saddles, or NEBs with no hump, joined the two ends, or a few rounds had run. The lowest hops found are given, with each sort of end in turn. Rates are from harmonic transition-state theory with quantum modes and no thermal expansion, times Skodje and Truhlar's tunnelling factor for a parabolic barrier. A prefactor is one saddle's rate divided by exp(−barrier/kT), so it includes the zero-point energy, which the barrier leaves out. Every method's rate has r²SCAN's prefactor, in which any other mode within 15 cm⁻¹ of zero counts as 15. The modes are the whole cell's, at the lower cutoff. Structures and charges are r²SCAN's. A way that was still unjoined after a few rounds of NEBs was dropped, unless those put it under every joined hop, in which case more were run. In, Ga and Zn count as bonded to O, F or N within 2.65, 2.35 and 2.5 Å, and to Cl within 0.35 more. Two anions are bonded within 2.1 Å, or 2.3 with Cl. A metal's count of O leaves out an added O₂. Its bond to O is broken or made if it passes that length by 0.15 Å on both sides.", "film's_making": "The film is modelled by 7 cubic, periodic and stoichiometric cells of 156 atoms, with no surface and no hydrogen of their own. A learned potential cooled each from a melt, at 30 K/ps from 1,900 to 700 K, at no pressure. Most compositions were cooled more slowly, but those like this one then tend to crystallise. 1 more of this film's cells was dropped for beginning to crystallise. r²SCAN relaxed the cells to zero pressure, though a cube keeps a shear stress of about 1 GPa, and aged them: it put a vacancy (neutral, and +2) or a proton at each O, or a hydride beside each metal atom, relaxed, undid that and relaxed again, and kept any form that was over 0.04 eV lower with no O–O or metal–metal bond. A wider search can still find lower ones. A sputtered or ALD film isn't made so, and its structure may differ.", "known_errors": "At 14 sites of seven such defects in two compositions, r²SCAN's search was repeated with about twice the starts and paths. Two, of F and Cl in an O's place, found lower starts and hadn't ended. Of the others' 14 lowest barriers, eight stayed within 0.05 eV, and six fell, by 3 to 23%, so a lower hop is often missed. Converged again in cells four times as large, in r²SCAN at the lower cutoff, 13 barriers moved by 0.06 eV (root mean square; 4% of their mean), and one of them by about 20%. Another, which moves 26 atoms, didn't converge there. At the same structures, 94 r²SCAN barriers, none of them O₂'s, differed in VASP by 0.05 eV (root mean square; 4% of their mean), and the oxide ion's by 9%. Against the RPA at the same structures, 131 barriers of F, Cl, N₂ and the oxide ion differed by 8% in r²SCAN, 4% in HSE06, 5% in DD-PBE0 and 14% in HISS (root mean squares, over their mean of 1.3 eV). These defects' prefactors weren't tested, and nor was the harmonic approximation.", "lab_check": "We know of no measured barrier or rate that is surely this defect's, so these values are unchecked.", "cell": {"atoms": "Ga24 Zn48 O84", "side_Å": 12.54, "film's_density_g/cm³": 5.14}, "site": "cell 6, site 126 (GaZn3), an O that was chosen at random, apart from its cell's others", "charges": [{"charge": "+1", "start": {"it_is": "a chloride ion", "its_anions": [{"atom": "Cl", "its_metals_(and_how_many_O_each_has)": "Ga at 2.34 Å (3 O), Zn at 2.43 Å (3 O), Zn at 2.60 Å (4 O), Zn at 2.80 Å (4 O)", "Bader_charge_e": -0.63}]}, "search": "18 relaxations at neighbouring places, 10 NEBs and 9 saddles, some of which may be the same", "hops": [{"hop": "Cl moves to another place", "its_move_Å": 2.22, "its_metals": {"kept": "GaZn", "lost": "Zn2", "gained": "Zn"}, "from_its_site_at_the_start_and_the_end_Å": [0.4, 1.9], "an_O_ends_within_1_Å_of_where_it_was": false, "saddles_on_the_way": 1, "film's_change": {"furthest_move": "Cl by 2.22 Å", "move_over_0.5_Å": "1 Cl, 3 O, 2 Ga and 1 Zn", "bonds_broken": "1 Ga–O and 4 Zn–O", "bonds_made": "1 Ga–O and 2 Zn–O"}, "saddle": {"its_unstable_mode_moves_most": "Cl", "its_anions": [{"atom": "Cl", "its_metals_(and_how_many_O_each_has)": "Ga at 2.24 Å (3 O), Zn at 2.42 Å (4 O), Zn at 2.77 Å (4 O)", "Bader_charge_e": -0.67}], "atoms_within_3.5_Å_of_the_moving_Cl_xyz": "Cl 0.00 0.00 0.00; Ga 2.03 -0.05 -0.96; Zn -1.02 0.14 2.19; O -1.40 1.28 -2.02; Zn -2.62 0.27 -0.86; O 2.33 -1.63 0.01; O -2.66 0.52 1.08; O 0.64 -0.71 2.81; Zn 0.89 2.59 1.51; O 1.60 -0.62 -2.65; Zn 0.91 -3.06 0.07; O 2.49 1.73 -1.02; Zn -0.26 0.32 -3.19; Zn 2.39 -1.09 1.97; O -0.79 2.17 2.34", "imaginary_wavenumber_cm⁻¹": 93}, "end": {"it_is": "a chloride ion", "its_anions": [{"atom": "Cl", "its_metals_(and_how_many_O_each_has)": "Ga at 2.24 Å (3 O), Zn at 2.34 Å (3 O), Zn at 2.53 Å (4 O)", "Bader_charge_e": -0.63}]}, "end_over_the_start_eV": {"r²SCAN": 0.58, "HSE06": 0.57, "DD-PBE0": 0.56, "HISS": 0.49, "HSE06, relaxed": 0.59}, "barrier_eV": {"r²SCAN": 0.9, "HSE06": 0.89, "DD-PBE0": 0.87, "HISS": 0.79, "HSE06, relaxed": 0.9}, "barrier's_range_across_methods": {"eV": 0.11, "percent_of_their_mean": 13}, "zero-point_change_eV": 0.03, "rates": {"100 °C": {"prefactor_THz": 15.0, "log10_of_the_rate_per_second": {"r²SCAN": 1.1, "HSE06": 1.2, "DD-PBE0": 1.5, "HISS": 2.5, "HSE06, relaxed": 1.0}, "range_in_decades": 1.5}, "250 °C": {"prefactor_THz": 18.0, "log10_of_the_rate_per_second": {"r²SCAN": 4.6, "HSE06": 4.7, "DD-PBE0": 4.9, "HISS": 5.7, "HSE06, relaxed": 4.6}, "range_in_decades": 1.1}, "400 °C": {"prefactor_THz": 20.0, "log10_of_the_rate_per_second": {"r²SCAN": 6.6, "HSE06": 6.7, "DD-PBE0": 6.8, "HISS": 7.4, "HSE06, relaxed": 6.6}, "range_in_decades": 0.8}}}]}], "note_on_the_runs": "A run of rough relaxations has up to four, with the time of all and the steps of the longest.", "run_times": ["rough r²SCAN relaxations of a search, in our DFT code, 5 runs (156 atoms): 483 to 771 s each on 4 vCPUs (AMD EPYC).", "rough r²SCAN bands, with their saddles and descents, in our DFT code, 10 runs (156 atoms): 460 to 1,855 s each on 4 vCPUs (AMD EPYC, AMD EPYC 9755, Intel Xeon).", "r²SCAN saddle search and single point, in our DFT code (156 atoms): 231 s on 8 vCPUs (AMD EPYC 9755).", "single points in HSE06, DD-PBE0, HISS, with the search for lower states, in our DFT code, 2 runs (156 atoms): 40 to 42 s each on one H100.", "HSE06 saddle search and single point, in our DFT code (156 atoms): 25 s on one H100.", "r²SCAN relaxation and single point, in our DFT code (156 atoms): 499 s on 8 vCPUs (Intel Xeon).", "HSE06 relaxation and single point, in our DFT code (156 atoms): 20 s on one H100.", "the whole cell's rough r²SCAN force constants, by finite differences, in our DFT code, 2 runs (156 atoms): 141 to 152 s each on one H100."]}